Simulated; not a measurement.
{"material": "amorphous Ge₃₆Te₆₄", "family": "chalcogenide glasses", "design": {"Ge": 36, "As": 0, "Sb": 0, "Si": 0, "Ga": 0, "chalcogens": {"Te": 100}}, "nominal_atomic_percent": {"Ge": 36, "Te": 64.0}, "method": "One small cell of this glass, which a learned potential quenched from the melt. r²SCAN-D3 in the DFT code relaxed the atoms without spin, in a cell whose volume the potential had set, and HSE06 was run on the result. A gap lies between a cell's highest filled and lowest empty levels at Γ. The gap without tail states leaves about four orbitals per hundred atoms out of each band. The formation energy is from the elements' crystals, with no correction. The quench is many orders of magnitude faster than any real melt's, and the glass has no hydrogen or pores, so a deposited film may be denser or lighter. This composition may crystallise or unmix when it is really melted. In tests r²SCAN-D3 lowered the potential's resting cells by 20 to 75 meV/atom, so the potential's structures are approximate.", "check_against_measurements": "None of these values has been checked against measurements.", "atoms_in_the_cell": {"Ge": 29, "Te": 51}, "shows_crystalline_order": false, "formation_energy_ev_per_atom": 0.046, "r2scan_gap_ev": 0.507, "r2scan_gap_without_tail_states_ev": 0.884, "hse06_gap_ev": 0.766, "hse06_gap_without_tail_states_ev": 1.182, "relaxation": {"converged": true, "steps": 13, "energy_change_ev": -2.675, "largest_force_left_ev_per_angstrom": 0.045}, "structure_from_the_learned_potential": {"cubic_cell_side_angstrom": 13.852, "positions_angstrom": {"Ge": [[3.654, 5.079, 12.176], [1.335, 10.502, 4.767], [10.942, 7.059, 10.961], [13.634, 10.019, 8.774], [9.087, 0.329, 7.109], [4.943, 5.976, 7.895], [8.949, 6.575, 9.333], [11.671, 10.737, 12.714], [12.04, 5.049, 1.29], [6.442, 6.234, 2.187], [13.801, 4.222, 13.526], [1.973, 1.626, 11.193], [2.949, 10.706, 8.439], [10.163, 3.89, 6.567], [2.467, 1.408, 4.587], [12.572, 3.852, 11.374], [5.556, 9.529, 0.849], [4.06, 0.084, 10.239], [9.684, 13.09, 0.759], [6.341, 13.343, 13.171], [0.078, 4.744, 5.062], [11.346, 11.613, 5.789], [9.255, 10.653, 1.479], [2.08, 10.665, 1.011], [9.214, 8.07, 1.117], [12.261, 12.454, 3.548], [3.439, 5.459, 4.603], [7.445, 12.169, 9.835], [12.85, 0.395, 12.897]], "Te": [[3.678, 10.528, 5.923], [4.41, 0.702, 7.636], [11.713, 0.556, 1.813], [11.872, 10.223, 2.254], [4.467, 7.557, 3.271], [5.61, 3.749, 2.139], [7.142, 7.084, 13.627], [1.232, 8.781, 2.774], [0.939, 12.381, 8.694], [0.275, 11.868, 12.67], [6.22, 8.266, 7.093], [1.773, 3.685, 3.241], [3.844, 13.394, 0.018], [12.667, 3.053, 6.614], [13.269, 1.536, 10.248], [9.097, 3.378, 4.22], [11.247, 13.035, 7.97], [12.215, 6.15, 3.709], [10.316, 13.094, 12.057], [6.617, 0.848, 10.902], [9.97, 3.778, 11.846], [1.373, 2.039, 13.83], [4.989, 0.955, 4.369], [4.954, 7.031, 10.971], [7.29, 10.888, 12.994], [5.474, 4.351, 5.769], [9.288, 9.992, 5.562], [1.022, 12.936, 3.705], [9.817, 3.731, 0.75], [3.434, 9.135, 13.135], [1.726, 6.308, 6.399], [11.543, 7.359, 13.762], [6.989, 12.629, 7.198], [4.777, 11.293, 10.262], [7.672, 10.995, 3.583], [9.918, 6.448, 6.894], [1.901, 1.88, 7.12], [8.707, 6.77, 3.371], [5.427, 3.433, 13.255], [11.349, 9.669, 10.138], [1.698, 6.143, 13.556], [9.333, 0.651, 4.524], [1.83, 8.542, 9.428], [8.796, 2.592, 8.39], [13.01, 5.88, 9.841], [7.729, 8.906, 9.275], [4.379, 11.729, 2.24], [13.054, 9.535, 6.195], [7.602, 0.724, 1.194], [6.793, 4.992, 9.787], [2.693, 3.899, 10.074]]}}, "structure_relaxed_by_dft": {"cubic_cell_side_angstrom": 13.852, "positions_angstrom": {"Ge": [[3.535, 5.214, 12.227], [1.294, 10.011, 4.969], [10.451, 6.527, 11.407], [13.59, 10.021, 8.821], [9.128, 0.438, 7.08], [4.764, 6.439, 7.551], [8.711, 6.388, 9.39], [11.605, 10.823, 12.517], [12.178, 5.019, 1.286], [6.68, 6.379, 1.934], [0.145, 4.162, 13.622], [2.072, 1.519, 11.404], [2.866, 10.472, 8.451], [10.373, 3.978, 6.408], [2.122, 1.417, 4.493], [12.796, 3.835, 11.434], [5.202, 9.469, 0.583], [3.768, 0.09, 9.696], [9.793, 12.948, 0.696], [6.268, 13.317, 13.305], [0.243, 4.727, 5.063], [11.355, 11.607, 5.839], [9.687, 10.504, 1.491], [1.792, 10.63, 1.34], [9.515, 7.987, 1.005], [12.344, 12.253, 3.6], [3.516, 5.753, 4.48], [7.205, 12.195, 9.889], [12.772, 0.414, 12.948]], "Te": [[3.745, 9.972, 6.043], [4.924, 1.19, 7.164], [11.772, 0.338, 1.964], [12.121, 9.993, 2.413], [4.455, 7.627, 2.744], [5.754, 3.891, 2.02], [7.664, 6.939, 13.337], [1.377, 8.407, 2.938], [0.976, 12.323, 8.301], [0.179, 11.954, 12.516], [6.285, 8.696, 7.181], [1.996, 3.921, 3.252], [3.94, 13.592, 0.643], [12.889, 2.961, 6.554], [13.422, 1.494, 10.374], [9.078, 3.45, 4.145], [11.363, 13.159, 7.926], [12.325, 6.021, 3.688], [10.206, 13.157, 11.978], [6.24, 0.761, 10.941], [10.18, 3.761, 11.971], [1.333, 1.884, 0.184], [4.722, 0.759, 4.406], [4.744, 7.288, 11.173], [7.11, 10.866, 13.05], [5.699, 4.874, 5.58], [9.182, 10.16, 5.754], [1.057, 12.455, 3.992], [10.013, 3.61, 0.962], [3.052, 9.361, 12.928], [1.79, 6.324, 6.47], [11.955, 7.338, 0.011], [6.904, 12.851, 7.254], [4.563, 11.405, 10.264], [7.959, 11.06, 3.455], [9.557, 6.44, 6.87], [2.012, 1.966, 7.097], [8.813, 6.992, 3.345], [5.45, 3.626, 13.173], [11.372, 9.647, 10.081], [1.663, 6.27, 13.674], [8.921, 0.676, 4.499], [1.653, 8.402, 9.523], [9.027, 2.735, 8.3], [12.615, 5.894, 9.904], [7.957, 8.93, 9.372], [4.393, 11.399, 2.283], [12.813, 9.385, 6.281], [7.78, 0.687, 1.176], [6.196, 5.28, 9.528], [2.55, 3.901, 10.223]]}}, "run_times": ["a learned potential's quench at 0.5 K/ps in LAMMPS, 4 melts to a run, 4 runs (400 atoms): 4,213 to 4,802 s each on 4 vCPUs (AMD EPYC, Intel Xeon).", "a learned potential's quench of 6 small cells in LAMMPS (80 atoms): 265 s on 4 vCPUs (Intel Xeon).", "r²SCAN-D3 relaxation, 6 runs (80 to 81 atoms): 140 to 714 s each on 16 vCPUs (AMD EPYC, Intel Xeon).", "r²SCAN-D3 single point, 6 runs (80 to 81 atoms): 11 to 51 s each on 16 vCPUs (AMD EPYC, Intel Xeon).", "HSE06 single point, 6 runs (80 to 81 atoms): 29 to 112 s each on 16 vCPUs (AMD EPYC, Intel Xeon)."]}